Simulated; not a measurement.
{"material": "amorphous Sr₅₀Si₃₀Al₂₀ oxide", "family": "silicate, aluminate and oxynitride glasses", "design": {"Al": 20, "Mg": 0, "Sr": 50, "La": 0, "Y": 0, "Sc": 0, "Ta": 0, "Ti": 0, "nitrogen": 0}, "nominal_atomic_percent": {"Sr": 20.83, "Si": 12.5, "Al": 8.33, "O": 58.33}, "method": "One small cell of this glass, which a learned potential quenched from the melt. r²SCAN in the DFT code relaxed the atoms without spin, in a cell whose volume the potential had set, and HSE06 was run on the result. A gap lies between a cell's highest filled and lowest empty levels at Γ, so tail and defect states count. The formation energy is from the elements' crystals and O₂ and N₂ molecules, with no correction. The quench is many orders of magnitude faster than any real melt's, and the glass has no hydrogen or pores, so a deposited film may be denser or lighter. This composition may crystallise or unmix when it is really melted.", "check_against_measurements": "None of these values has been checked against measurements.", "atoms_in_the_cell": {"Al": 6, "O": 45, "Si": 10, "Sr": 16}, "shows_crystalline_order": false, "formation_energy_ev_per_atom": -3.19, "r2scan_gap_ev": 4.316, "hse06_gap_ev": 5.35, "relaxation": {"converged": true, "steps": 6, "energy_change_ev": -0.087, "largest_force_left_ev_per_angstrom": 0.053}, "structure_from_the_learned_potential": {"cubic_cell_side_angstrom": 10.552, "positions_angstrom": {"Al": [[8.068, 7.438, 9.12], [4.658, 10.374, 3.188], [3.76, 2.273, 1.137], [7.401, 8.407, 3.543], [3.404, 9.574, 5.787], [4.684, 1.889, 5.658]], "O": [[4.036, 5.017, 5.357], [10.003, 4.358, 9.628], [7.164, 4.582, 1.439], [7.469, 5.469, 5.312], [4.2, 9.237, 7.36], [8.924, 9.237, 3.1], [4.702, 1.052, 1.971], [1.88, 8.8, 8.773], [3.707, 8.013, 4.971], [9.753, 6.949, 9.325], [8.863, 0.152, 5.902], [0.067, 1.604, 0.02], [1.485, 4.298, 4.558], [3.116, 2.596, 5.564], [5.054, 1.806, 7.39], [1.304, 6.008, 0.083], [9.228, 2.701, 5.448], [3.441, 9.206, 2.714], [3.734, 2.234, 9.847], [1.622, 7.385, 3.26], [4.138, 3.923, 1.528], [0.096, 0.559, 2.517], [7.386, 6.9, 2.659], [7.485, 6.732, 7.582], [2.074, 4.485, 7.151], [9.728, 6.778, 5.959], [6.242, 9.628, 3.143], [7.879, 9.146, 9.065], [8.268, 0.54, 1.375], [5.796, 3.781, 8.982], [10.23, 9.236, 0.715], [9.427, 5.964, 1.236], [7.418, 8.084, 5.295], [10.263, 3.135, 2.309], [6.189, 1.22, 9.648], [4.028, 6.584, 2.602], [4.474, 0.235, 4.961], [0.311, 1.459, 7.219], [3.692, 6.886, 8.439], [7.174, 6.795, 10.527], [6.073, 2.56, 4.871], [1.798, 10.048, 5.525], [4.177, 8.848, 10.119], [8.329, 1.833, 7.875], [2.072, 2.151, 1.702]], "Si": [[3.219, 7.72, 3.424], [2.678, 4.195, 5.678], [7.779, 6.054, 1.326], [0.466, 1.919, 1.553], [5.157, 2.272, 8.995], [3.499, 8.505, 8.702], [9.355, 1.55, 6.634], [8.109, 6.777, 6.046], [9.482, 10.114, 1.805], [10.268, 5.758, 10.365]], "Sr": [[2.057, 4.915, 2.258], [5.082, 6.783, 6.501], [6.229, 9.834, 0.465], [1.111, 1.645, 4.72], [1.176, 6.567, 7.84], [8.201, 2.712, 10.453], [4.865, 5.564, 10.405], [1.379, 2.901, 8.858], [5.572, 4.698, 3.398], [6.76, 10.405, 7.439], [7.787, 1.202, 3.8], [0.093, 8.702, 4.739], [7.084, 3.661, 6.858], [9.658, 4.739, 4.109], [1.937, 8.414, 0.807], [10.194, 10.134, 9.014]]}}, "structure_relaxed_by_dft": {"cubic_cell_side_angstrom": 10.552, "positions_angstrom": {"Al": [[8.102, 7.447, 9.069], [4.642, 10.364, 3.198], [3.753, 2.278, 1.146], [7.398, 8.425, 3.508], [3.357, 9.57, 5.837], [4.68, 1.861, 5.654]], "O": [[4.11, 4.969, 5.414], [9.998, 4.358, 9.634], [7.129, 4.611, 1.391], [7.521, 5.453, 5.254], [4.199, 9.232, 7.386], [8.915, 9.251, 3.064], [4.679, 1.055, 1.99], [1.894, 8.771, 8.794], [3.59, 7.981, 5.043], [9.78, 6.952, 9.292], [8.913, 0.184, 5.888], [0.063, 1.599, 0.033], [1.536, 4.341, 4.597], [3.119, 2.581, 5.549], [5.041, 1.825, 7.392], [1.304, 6.001, 0.09], [9.228, 2.728, 5.456], [3.423, 9.185, 2.761], [3.744, 2.229, 9.863], [1.569, 7.41, 3.268], [4.135, 3.931, 1.528], [0.077, 0.578, 2.539], [7.34, 6.946, 2.583], [7.493, 6.722, 7.538], [2.125, 4.462, 7.187], [9.743, 6.784, 5.956], [6.242, 9.654, 3.146], [7.931, 9.155, 9.007], [8.265, 0.548, 1.345], [5.83, 3.731, 9.017], [10.242, 9.256, 0.702], [9.417, 5.988, 1.207], [7.444, 8.066, 5.25], [10.249, 3.147, 2.314], [6.179, 1.161, 9.621], [3.983, 6.556, 2.702], [4.432, 0.204, 4.978], [0.281, 1.509, 7.254], [3.705, 6.872, 8.434], [7.193, 6.804, 10.465], [6.073, 2.521, 4.864], [1.744, 10.037, 5.625], [4.199, 8.824, 10.132], [8.278, 1.857, 7.846], [2.056, 2.189, 1.699]], "Si": [[3.16, 7.71, 3.473], [2.725, 4.186, 5.713], [7.772, 6.075, 1.279], [0.455, 1.934, 1.565], [5.158, 2.241, 9.003], [3.509, 8.483, 8.725], [9.34, 1.584, 6.645], [8.125, 6.762, 6.007], [9.486, 10.134, 1.782], [10.277, 5.767, 10.349]], "Sr": [[2.059, 4.921, 2.27], [5.071, 6.8, 6.492], [6.241, 9.818, 0.46], [1.111, 1.637, 4.761], [1.203, 6.55, 7.797], [8.203, 2.689, 10.387], [4.899, 5.516, 10.387], [1.382, 2.914, 8.886], [5.567, 4.695, 3.391], [6.76, 10.411, 7.425], [7.826, 1.228, 3.784], [0.033, 8.756, 4.751], [7.036, 3.684, 6.837], [9.729, 4.72, 4.157], [1.933, 8.409, 0.82], [10.274, 10.123, 8.999]]}}, "run_times": ["a learned potential's quench at 7 K/ps in LAMMPS, 4 melts to a run, 4 runs (396 to 403 atoms): 2,318 to 2,342 s each on 4 vCPUs (Intel Xeon).", "a learned potential's quench of 6 small cells in LAMMPS (79 atoms): 168 s on 4 vCPUs (AMD EPYC).", "r²SCAN relaxation, 6 runs (77 to 84 atoms): 19 to 51 s each on 16 vCPUs (AMD EPYC, Intel Xeon).", "r²SCAN single point, 6 runs (77 to 84 atoms): 5 to 19 s each on 16 vCPUs (AMD EPYC, Intel Xeon).", "HSE06 single point, 6 runs (77 to 84 atoms): 14 to 30 s each on 16 vCPUs (AMD EPYC, Intel Xeon)."]}